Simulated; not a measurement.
{"property": "energy of a planar fault", "host": "TaC", "host_structure": "rock-salt", "fault": "coherent twin boundary through the anions on (1 1 1)", "series": ["The coherent twin boundary through the anions on (1 1 1) in rock-salt crystals", "Planar faults in rock-salt TaC"], "definition": "The energy is the excess over the perfect crystal, for each unit of the fault's area. The crystal is mirrored across the boundary.", "method": "r²SCAN, with plane waves and PAW, in a periodic cell of 28 atoms with no vacuum, and two boundaries in its 36 Å. The learned potential PET-MAD relaxed 4 shaken starts, and 4 in cells doubled in the plane. r²SCAN relaxed the ideal structure, the potential's lowest and a shake of the best, with the atoms and the cell's third vector free. No atom was added or removed. The plane waves faded out smoothly about a cutoff of 390 eV, with Gaussian smearing of 0.2 eV, and energies are taken to zero width. It was relaxed on 13×13×1 k-points, and its energy is on 26×26×3. The DFT code's search for lower electronic states ran on each final structure, on the coarser mesh, and included magnetic ones. PBEsol, RPBE and LDA repeated it as single points on r²SCAN's structures, at 390, 390 and 390 eV. The structures were scaled by 0.995 for PBEsol, 1.008 for RPBE and 0.989 for LDA, which brings the pure host to that functional's own volume. There is no spin–orbit coupling, and no vibration or temperature. Neighbours are listed out to 2.72 Å, or to 1.22 times the nearest one's distance if that is more.", "known_errors": "Boundaries of this sort haven't been checked against measurements. Cells half as long again moved 14 faults' energies by 1.2 mJ/m² (0.5%) on average, and at most by 9 (2.5%). A search with about three times the starts changed none of 19 boundaries drawn at random. A metal's expansion is an estimate, corrected by the finer mesh's stress and a guessed stiffness, and can differ by 0.05 Å from its relaxed structure's.", "fault_energy_mJ_per_m2": {"r2SCAN": 492, "PBEsol": 557, "RPBE": 466, "LDA": 587}, "agreement": "The methods agree on the sign. They span 121, or 23% of their mean size.", "at_the_fault_r2SCAN": {"energy_for_each_cell_of_the_plane_meV": 264.5, "area_of_that_cell_ang2": 8.62, "on_the_coarser_mesh_mJ_per_m2": 527, "expansion_along_the_normal_ang": 0.16, "nearest_inequivalent_atoms": [{"element": "C", "height_ang": -5.24, "neighbours_ang": "3 Ta at 2.234, 3 Ta at 2.251", "bader_charge_e": -1.99}, {"element": "Ta", "height_ang": -3.91, "neighbours_ang": "3 C at 2.215, 3 C at 2.251", "bader_charge_e": 1.99}, {"element": "C", "height_ang": -2.65, "neighbours_ang": "3 Ta at 2.201, 3 Ta at 2.215", "bader_charge_e": -2.04}, {"element": "Ta", "height_ang": -1.42, "neighbours_ang": "3 C at 2.201, 3 C at 2.308", "bader_charge_e": 1.94}, {"element": "C", "height_ang": 0.0, "neighbours_ang": "6 Ta at 2.308", "bader_charge_e": -1.82}]}, "starts_on_the_coarser_mesh_r2SCAN": [{"start": "the ideal structure", "atoms": 28, "energy_mJ_per_m2": 527, "sideways_move_from_the_ideal_ang": 0.0, "ended": "as the one given"}, {"start": "the potential's lowest", "atoms": 28, "energy_mJ_per_m2": 527, "sideways_move_from_the_ideal_ang": 0.0}, {"start": "a shake of the best", "atoms": 28, "energy_mJ_per_m2": 527, "sideways_move_from_the_ideal_ang": 0.0}], "perfect_crystal_r2SCAN": {"space_group": "Fm-3m (225)", "unstrained_cell_to_which_the_indices_refer": {"a_ang": 4.462, "b_ang": 4.462, "c_ang": 4.462, "alpha": 90.0, "beta": 90.0, "gamma": 90.0}, "bulk_modulus_at_fixed_shape_and_sites_GPa": 336, "atoms": [{"element": "C", "neighbours_ang": "6 Ta at 2.231", "bader_charge_e": -2.01}, {"element": "Ta", "neighbours_ang": "6 C at 2.231", "bader_charge_e": 2.01}]}, "structure_r2SCAN": {"space_group": "P6_3/mmc (194)", "cell_ang": [[3.155, 0.0, 0.0], [1.578, 2.732, 0.0], [0.0, 0.0, 36.383]], "atoms_ang": ["Ta 1.578 0.911 -0.140", "C 3.155 1.822 1.151", "Ta 0.000 0.000 2.425", "C 1.578 0.911 3.719", "Ta 3.155 1.822 5.042", "C 0.000 0.000 6.302", "Ta 1.578 0.911 7.538", "C 3.155 1.822 8.955", "Ta 1.578 0.911 10.373", "C 0.000 0.000 11.609", "Ta 3.155 1.822 12.869", "C 1.578 0.911 14.192", "Ta 0.000 0.000 15.486", "C 3.155 1.822 16.760", "Ta 1.578 0.911 18.051", "C 0.000 0.000 19.343", "Ta 3.155 1.822 20.617", "C 1.578 0.911 21.911", "Ta 0.000 0.000 23.234", "C 3.155 1.822 24.494", "Ta 1.578 0.911 25.730", "C 0.000 0.000 27.147", "Ta 1.578 0.911 28.564", "C 3.155 1.822 29.801", "Ta 0.000 0.000 31.060", "C 1.578 0.911 32.383", "Ta 3.155 1.822 33.677", "C 0.000 0.000 34.952"]}, "run_times": ["r²SCAN relaxation of the perfect crystal, in the DFT code (2 atoms): 20 s on 8 vCPUs (AMD EPYC).", "a search of a boundary's structures on the learned potential PET-MAD (28 atoms): 44 s on 16 vCPUs (Intel Xeon).", "r²SCAN relaxation of a fault, with single points of it and of the perfect crystal, in the DFT code, in which at least one calculation stopped for want of memory (28 atoms): 1,703 s on 16 vCPUs (Intel Xeon).", "PBEsol search for the perfect crystal's volume, in the DFT code (2 atoms): 11 s on 8 vCPUs (AMD EPYC 9755).", "PBEsol single points on r²SCAN's structures, in the DFT code (28 atoms): 212 s on 16 vCPUs (AMD EPYC).", "RPBE search for the perfect crystal's volume, in the DFT code (2 atoms): 12 s on 8 vCPUs (AMD EPYC 9755).", "RPBE single points on r²SCAN's structures, in the DFT code (28 atoms): 249 s on 16 vCPUs (AMD EPYC).", "LDA search for the perfect crystal's volume, in the DFT code (2 atoms): 14 s on 8 vCPUs (AMD EPYC 9755).", "LDA single points on r²SCAN's structures, in the DFT code (28 atoms): 520 s on 16 vCPUs (Intel Xeon)."]}